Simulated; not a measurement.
{"title": "Ordered monolayers of R–NH₂ (R = octadecyl) on bare ZrN(100)", "method": "Plane-wave PAW DFT in VASP 6.6.1, at 0 K with no vibrations. rev-vdW-DF2 relaxed the structures, and r²SCAN+rVV10, optB88-vdW and BEEF-vdW are single points on those. The three vdW-DFs use VASP's recommended PAW datasets at 500 eV, and r²SCAN+rVV10 harder ones at 600 eV. The single points have real-space projectors, a dipole correction and on a metal a finer mesh of k-points than the relaxations. Smearing is Gaussian, of 0.15 eV on a metal and otherwise 0.03, and energies are extrapolated to none. At each density, rigid molecules with extended chains were packed from random starts, the learned potential PET-MAD-S with D3 relaxed and varied the best of those, and DFT relaxed the lowest few. The free molecule is the lowest of up to four conformers, with its chain extended.", "known_errors": "This kind of calculation missed our marks against measured monolayers, each of which was compared at its measured density, or else at the one with the lowest energy per molecule. For 33 layers the change of work function was off by 0.5 to 0.6 eV (69 to 87%, by the functional), mostly too negative, which is about as poor as guessing one value. Only 8 of those were measured from a clean face, and there rev-vdW-DF2 was off by 0.4 eV (56%). The tilts of 22 were off by 23° (109%), mostly too large. The thicknesses of 13 were off by 18%, and the densities of 18 by 19%, both mostly too small. The energies are unchecked. A second, harder search of 55 random layers found a packing over 0.1 eV lower for 3 of them, by up to 0.3 eV (16%). It moved their changes of work function, which depend strongly on the packing, by about 0.14 eV (12%) on average, and by up to 1.6 eV. Finer k-points moved 16 layers' energies by at most 0.02 eV (0.3% on average). The layer is a perfect crystal with at most three molecules in its cell, on a flat face. So small a cell can space the heads unevenly, which overstates a layer's crowding. A real layer has disordered chains, domains and pinholes, and may rebuild the face, as thiolates do on Cu, Ag and Au by binding adatoms. The search started from the stated form of the head, with acidic protons free to move, so another form may be lower. No barrier to forming the layer, or to its falling apart, was calculated. The energies leave out the entropy that a gas loses on binding, and any solvent, so they don't by themselves say which density forms. ", "face": {"name": "bare ZrN(100)", "made": "The slab was cut from the bulk crystal, with 4 atomic layers. The lowest 2 are held at the bulk's places. It keeps the lattice constants of r²SCAN+rVV10, and was relaxed again in each layer's own cell.", "known_error": "This slab is thin: with four more planes, one layer's change of work function went from 0.13 to 0.28 eV, and the energy moved by at most 0.05 eV (4%)."}, "molecule": {"formula": "C₁₈H₃₉N", "smiles": "NCCCCCCCCCCCCCCCCCC", "R": "octadecyl"}, "equation": "R–NH₂ → RNH₂*", "notation": "* marks what is on the face, and a negative energy is downhill from the clean face and the gas. A tilt is from the face's normal, and the thickness runs from the clean face's highest atom to each molecule's highest, both other than H, and is averaged over the cell's molecules. The change of work function is that of the vacuum level over the face, against that under the slab.", "layers": [{"molecules_per_nm²": 4.77, "area_per_molecule_Å²": 21.0, "molecules_in_the_cell": 1, "k_points": "9×9", "energy_of_the_equation_per_molecule_eV": {"rev-vdW-DF2": -2.31, "r²SCAN+rVV10": -2.37, "optB88-vdW": -2.96, "BEEF-vdW": -1.9}, "energy_per_area_in_rev-vdW-DF2_eV_per_nm²": -11.0, "change_of_work_function_eV": {"r²SCAN+rVV10": -1.36}, "work_function_of_the_clean_slab_eV": {"rev-vdW-DF2": 2.73, "r²SCAN+rVV10": 2.29, "optB88-vdW": 2.71, "BEEF-vdW": 2.71}, "tilt_of_each_tail_degrees": [28], "thickness_Å": 22.6, "gauche_bonds_within_the_cell's_tails": 0, "each_molecule's_bonds_to_the_face_Å": ["N–Zr 2.45"], "packings_relaxed_with_the_potential": 60, "DFT's_other_packings_above_it_eV_per_molecule": [0.0, 0.0]}, {"molecules_per_nm²": 3.82, "area_per_molecule_Å²": 26.2, "molecules_in_the_cell": 2, "k_points": "4×9", "energy_of_the_equation_per_molecule_eV": {"rev-vdW-DF2": -2.44, "r²SCAN+rVV10": -2.58, "optB88-vdW": -3.12, "BEEF-vdW": -1.8}, "energy_per_area_in_rev-vdW-DF2_eV_per_nm²": -9.3, "change_of_work_function_eV": {"r²SCAN+rVV10": -1.17}, "work_function_of_the_clean_slab_eV": {"rev-vdW-DF2": 2.72, "r²SCAN+rVV10": 2.28, "optB88-vdW": 2.7, "BEEF-vdW": 2.71}, "tilt_of_each_tail_degrees": [49, 49], "thickness_Å": 17.3, "gauche_bonds_within_the_cell's_tails": 0, "each_molecule's_bonds_to_the_face_Å": ["N–Zr 2.45", "N–Zr 2.46"], "packings_relaxed_with_the_potential": 80, "DFT's_other_packings_above_it_eV_per_molecule": [0.01, 0.04]}, {"molecules_per_nm²": 3.18, "area_per_molecule_Å²": 31.4, "molecules_in_the_cell": 1, "k_points": "6×10", "energy_of_the_equation_per_molecule_eV": {"rev-vdW-DF2": -2.44, "r²SCAN+rVV10": -2.57, "optB88-vdW": -3.11, "BEEF-vdW": -1.79}, "energy_per_area_in_rev-vdW-DF2_eV_per_nm²": -7.8, "change_of_work_function_eV": {"r²SCAN+rVV10": -1.01}, "work_function_of_the_clean_slab_eV": {"rev-vdW-DF2": 2.73, "r²SCAN+rVV10": 2.28, "optB88-vdW": 2.7, "BEEF-vdW": 2.71}, "tilt_of_each_tail_degrees": [57], "thickness_Å": 14.8, "gauche_bonds_within_the_cell's_tails": 0, "each_molecule's_bonds_to_the_face_Å": ["N–Zr 2.45"], "packings_relaxed_with_the_potential": 80, "DFT's_other_packings_above_it_eV_per_molecule": [0.02, 0.08]}], "between_the_densities": {"molecules_per_nm²_with_the_lowest_energy_per_molecule": {"rev-vdW-DF2": 3.82, "r²SCAN+rVV10": 3.82, "optB88-vdW": 3.82, "BEEF-vdW": 4.77}, "one_density_is_within_0.05_eV_of_the_lowest_in_every_method": false, "energy_of_each_added_molecule_eV": {"from 3.18 to 3.82 per nm²": {"rev-vdW-DF2": -2.5, "r²SCAN+rVV10": -2.6, "optB88-vdW": -3.2, "BEEF-vdW": -1.8}, "from 3.82 to 4.77 per nm²": {"rev-vdW-DF2": -1.8, "r²SCAN+rVV10": -1.5, "optB88-vdW": -2.3, "BEEF-vdW": -2.3}}, "note": "An added molecule's energy is a small difference between two layers, which magnifies their errors several times."}, "structure_of_one_layer": {"molecules_per_nm²": 4.77, "cell_Å": [[4.488, 0.898, 0.0], [-0.898, 4.488, 0.0], [0.0, 0.0, 54.0]], "atoms_Å": ["Zr -0.45 2.24 1.00 held", "N 1.80 2.69 1.00 held", "Zr 1.80 2.69 3.29 held", "N -0.45 2.24 3.29 held", "Zr -0.45 2.24 5.61", "N 1.80 2.69 5.61", "Zr 1.79 2.69 7.87", "N 2.25 0.45 7.94", "Zr 2.24 0.45 1.00 held", "N 0.00 0.00 1.00 held", "Zr 0.00 0.00 3.29 held", "N 2.24 0.45 3.29 held", "Zr 2.24 0.45 5.61", "N -0.00 -0.00 5.60", "Zr 0.01 -0.01 7.80", "N -0.45 2.24 7.95", "N 1.80 2.34 10.30", "C 2.33 3.27 11.30", "C 2.83 2.60 12.58", "C 3.40 3.58 13.61", "C 3.99 2.88 14.83", "C 4.57 3.84 15.86", "C 5.18 3.13 17.08", "C 5.77 4.09 18.11", "C 6.38 3.37 19.31", "C 6.98 4.31 20.36", "C 7.59 3.59 21.55", "C 8.18 4.53 22.60", "C 8.80 3.80 23.79", "C 9.39 4.74 24.84", "C 10.00 4.02 26.04", "C 10.57 4.96 27.10", "C 11.18 4.24 28.30", "C 11.73 5.19 29.37", "C 12.33 4.46 30.57", "H 2.37 1.49 10.24", "H 0.85 2.03 10.54", "H 1.54 4.01 11.54", "H 3.16 3.84 10.83", "H 2.01 2.01 13.03", "H 3.62 1.86 12.30", "H 2.61 4.29 13.92", "H 4.19 4.20 13.12", "H 4.77 2.17 14.51", "H 3.20 2.26 15.31", "H 3.79 4.55 16.20", "H 5.35 4.47 15.38", "H 5.96 2.43 16.73", "H 4.40 2.51 17.56", "H 4.99 4.79 18.46", "H 6.55 4.72 17.63", "H 5.61 2.73 19.79", "H 7.17 2.67 18.96", "H 7.75 4.95 19.88", "H 6.19 5.01 20.71", "H 6.82 2.95 22.03", "H 8.38 2.89 21.20", "H 8.96 5.17 22.12", "H 7.40 5.22 22.96", "H 9.59 3.11 23.44", "H 8.03 3.16 24.27", "H 8.60 5.43 25.20", "H 10.16 5.38 24.37", "H 10.79 3.33 25.69", "H 9.23 3.37 26.51", "H 11.34 5.61 26.63", "H 9.78 5.65 27.45", "H 11.99 3.56 27.95", "H 10.42 3.58 28.75", "H 12.49 5.84 28.91", "H 10.92 5.86 29.70", "H 13.16 3.80 30.27", "H 11.57 3.83 31.07", "H 12.72 5.17 31.32"]}, "run_times": ["rev-vdW-DF2 relaxation of a molecule in VASP, with the learned potential PET-MAD-S choosing the steps, 2 runs (58 atoms): 467 to 495 s each on 32 vCPUs (AMD EPYC).", "single points of a molecule in VASP, in rev-vdW-DF2, optB88-vdW, BEEF-vdW (58 atoms): 461 s on 32 vCPUs (AMD EPYC).", "single points of a molecule in VASP, in r²SCAN+rVV10 (58 atoms): 605 s on 32 vCPUs (AMD EPYC).", "search over packings with the learned potential PET-MAD-S and D3, 2 runs (74 to 82 atoms): 325 to 390 s each on 16 vCPUs (Intel Xeon).", "rev-vdW-DF2 relaxation in VASP, with the learned potential PET-MAD-S choosing the steps, 9 runs (74 to 156 atoms): 1,494 to 5,097 s each on 32 vCPUs (AMD EPYC, Intel Xeon).", "rev-vdW-DF2 relaxation in VASP, with the learned potential PET-MAD-S choosing the steps, 7 runs (16 to 40 atoms): 524 to 1,612 s each on 16 vCPUs (AMD EPYC, Intel Xeon).", "single points in VASP, in rev-vdW-DF2, optB88-vdW, BEEF-vdW, 4 runs (74 to 156 atoms): 1,822 to 7,731 s each on 32 vCPUs (AMD EPYC, Intel Xeon).", "single points in VASP, in r²SCAN+rVV10, 6 runs (16 to 156 atoms): 1,568 to 8,478 s each on 32 vCPUs (AMD EPYC, Intel Xeon).", "single points in VASP, in rev-vdW-DF2, with spin, 3 runs (74 to 156 atoms): 1,075 to 2,169 s each on 32 vCPUs (Intel Xeon).", "single points in VASP, in rev-vdW-DF2, optB88-vdW, BEEF-vdW, 4 runs (16 to 40 atoms): 1,230 to 3,667 s each on 16 vCPUs (AMD EPYC, Intel Xeon).", "search over packings with the learned potential PET-MAD-S and D3 (156 atoms): 681 s on 32 vCPUs (AMD EPYC)."]}